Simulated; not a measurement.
{"formula": "Zr4Rh3Pd", "space_group": "Pm", "property": "Bader charges", "method": {"name": "r²SCAN, with Bader's analysis of the density", "program": "our DFT code", "known_error": "In our tests on over 100 crystals, our DFT code's and VASP's mean charges of an element differed by 0.01 e in the median, and by about 0.3 e at most, in perchlorates, where our DFT code's match a calculation with all the electrons."}, "notes": ["A Bader charge is not an oxidation state: in a salt it's usually smaller, and in an alloy it also counts how the atoms share the space.", "Our own script averages the atoms' charges, and gives any maximum of the density on a bond between two like atoms of a non-metal or metalloid to those atoms.", "Electrons between the atoms, as in an electride, count as an atom's unless the density has a maximum there."], "structure": {"cell": {"a": 5.339, "b": 4.438, "c": 6.183, "beta": 90.21}, "sites": [["Zr", "1a", 0, 0, 0], ["Zr", "1a", 0.22, 0, 0.5126], ["Zr", "1b", 0.5014, 0.5, 0.1531], ["Zr", "1b", 0.714, 0.5, 0.6571], ["Rh", "1a", 0.5296, 0, 0.8819], ["Rh", "1a", 0.6901, 0, 0.3753], ["Rh", "1b", 0.1926, 0.5, 0.785], ["Pd", "1b", 0.0172, 0.5, 0.286]], "relaxed_in": "r²SCAN", "starting_structure": "a guess, made by putting other elements into another crystal's structure, and relaxing or resizing it with learned potentials"}, "values": {"mean_charges_e": {"Zr": 1.59, "Rh": -1.63, "Pd": -1.46}, "mean_basin_volumes_Å3": {"Zr": 14.1, "Rh": 22.7, "Pd": 22.1}}, "ground_state": {"method": "r²SCAN", "program": "our DFT code", "energy_above_hull_meV_per_atom": 1, "magnetic_order": "none"}, "run_times": {"this_property": ["Our DFT code, r²SCAN single point with Bader charges (8 atoms, 576 k-points): 17 s on 16 vCPUs (AMD EPYC)."]}}